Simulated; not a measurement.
{"series": "Thermal ALD from MoBr4 and NH3 and then H2", "what_changes": "the film or its face", "about": "These values are gathered from the members' own records, and the series may have further members that aren't given here. A pair of members is compared in the methods that have both. The methods disagree on it if two put it in opposite orders, each by more than any stated margin, and it's otherwise too close to tell if one is within that margin. Signs are counted likewise. A percentage is null where the mean size is within the margin. Agreement between methods doesn't show that they're right.", "quantities": [{"quantity": "the lowest temperature at which the precursor by itself goes on depositing its metal, or a carbide, nitride, oxide or phosphide of it, in K", "methods_and_checks": ["Our own mean-field simulations of thermal ALD on one face of the film, every 25 °C from 50 to 650 °C, with rate constants from plane-wave DFT: rev-vdW-DF2's structures and vibrations, and each functional's single points. Doses are 10 Pa of the precursor for 2 s and 100 Pa of each co-reactant for 10 s. optB88-vdW is close kin to rev-vdW-DF2, and RPBE has no dispersion, which can give a molecule a false barrier to landing. The model has only the film's own surface and buries free carbon only where a quantity says so, so it can miss the decomposition that ends a real window. It assumes that by-products never return, so that an uphill cycle can run, that a dose of Si or B limits itself, and that just one layer of a compound film can react in a cycle, and mixes freely. It also assumes that H and a co-reactant's own species don't crowd the precursor's, though in DFT's layers they do. Many windows rest on that, so a note gives rev-vdW-DF2's value with shared crowding where it differs. Each cycle has its own list of steps, whose choice can change a carbon-bearing precursor's growth hundreds of times, and decide whether there is any. A full layer can jam, since a step's products need their whole size in it, which can give a false lack of growth. Growth can be very sensitive to those sizes: making one residue 7% smaller cut one cycle's a hundredfold, and giving fragments that differ only in H their own sizes, in place of one, moved some onsets by over 200 K, in several functionals alike. Growth counts as the film's where it's near its composition, the precursor doesn't go on depositing with its residues, and no one foreign solid stays favoured, with over one atom a nm² of its foreign elements on the face, through all the doses (in unlimited growth, the precursor's) of the last cycle, or of most of the last ones where they swing. One usually is after some dose, so a real film may be impure. Growth doesn't count as self-limited where a longer dose of the precursor, or of a co-reactant with Al or Zn, was found to raise the deposit steeply, to several layers. All four functionals put every checked deposition from a halide, a carbonyl or RuO4 too far uphill, by about half of its enthalpy's mean size, so a lack of growth, or etching, may be false even where they agree. This model missed our pass mark against published processes (70% of each outcome right, and temperatures within 50 K, better than guessing their median and 75% in order). So did an earlier version, whose cases guided its changes. It ran at its own doses, on flat faces, and is fitted to no case, but wasn't built blind to any. Growth counted, self-limited or not, at any temperature that the paper tried, unless one foreign solid stayed favoured. The figures are rev-vdW-DF2's. Its new cases are too few for a pass. Of 6 processes that grew the metal, it grew it in 3, but all of those are just old cases with one more dose. In 6 that grew an oxide or a nitride, it grew no metal, but nothing else either. For 7 precursors, its temperatures of decomposition were a mean 219 K from the published ones (42% of the absolute temperature; +162 K with its sign), or 120 K (23%; +40 K) if their carbon can become graphite, against 85 K for guessing their median. Many of the published ones are only upper bounds, and one is disputed. On the old cases, which are no test of the changes, it grew the metal in 19 of the 24 that did (RPBE in 4, and rev-vdW-DF2 in 2 if every adsorbate crowds every other), and wrongly in 3 of the 11 that didn't. It was off by 78 K (16%; +58 K) in 18 lowest reported temperatures of growth, against 47 K for guessing, and by 267 K (50%; +255 K) in 8 of decomposition, or 126 K (24%; +37 K) with graphite, against 86 K. Temperatures outside 50 to 650 °C count as those ends, and without graphite 9 of the 15 precursors didn't decompose below 650 °C. Most of the processes that grew the metal burn the ligands of Ru, Rh or Ir, and none confirms the model's growth from a chloride, or of a silicide or an aluminide. The model also missed our pass mark on published processes for Co, Cu, Ni, Pt, W and four nitrides, with no silicide or aluminide among them. They were listed beforehand, but the model was then changed after runs on closely related cycles, and a few weren't calculated. In rev-vdW-DF2 it grew the metal in 13 of 15 that did (7 if every adsorbate crowds every other, and 4 in RPBE), though two of those were only a Cu precursor's own decomposition. The count stayed at 13 until more of nitrogen's steps were added, which made it 14, but that came after these results had been seen, so the gain is no test. It grew the metal in just 2 of 12 more that had been set aside as poorer tests. It grew a conducting nitride in 2 of 10 that did, and only from 450 °C. Of 28 that gave an oxide, another nitride or nothing, it wrongly grew the conductor in 11 (4 with that crowding), and nothing in 14. With O₂ or O₃ as the only co-reactant, all 12 processes of Co, Cu, Ni and W really gave oxides, but it gave the metal in 7. It was off by a mean 122 K (23% of the absolute temperature; +89 K with its sign) in 11 lowest reported temperatures of growth, most of all on the nitrides, against 79 K for guessing their median. In 11 temperatures of decomposition, many only bounds and none on Cu or Ni, it was off by 264 K (51%; +264 K), or 135 K (26%; +84 K) with graphite, against 66 K. Those figures count as 650 °C the 2 that didn't grow below that, and the 7 that didn't decompose (1 with graphite)."], "members": [{"member": "Mo(110)", "note": "None up to 923 K in RPBE.", "rev-vdW-DF2": 723.0, "r²SCAN+rVV10": 823.0, "optB88-vdW": 748.0}, {"member": "β-Mo₂N(001)", "note": "None up to 923 K in RPBE. On a nitride the model has only some of the states through which a real cycle may run, and the metal has to lose its halogens and organic ligands before it joins the film. That can decide the outcome, so a lack of growth may be false. Any metal from the precursor by itself grows at this compound face's rates, though it would soon cover the face, so such growth may be false.", "rev-vdW-DF2": 623.0, "r²SCAN+rVV10": 748.0, "optB88-vdW": 648.0}], "agreement": {"margin": 25.0, "all methods": {"on_each_member's_sign": {"agree": 2, "disagree": 0}, "on_each_pair's_order": {"agree": 1, "disagree": 0}}, "r²SCAN+rVV10 against rev-vdW-DF2": {"on_each_member's_sign": {"agree": 2, "disagree": 0}, "on_each_pair's_order": {"agree": 1, "disagree": 0}, "mean_difference": 112.0, "mean_absolute_difference_as_percent_of_the_mean_size": 16.7, "mean_absolute_difference_in_changes_between_members_as_percent_of_their_mean_size": 25.0}, "optB88-vdW against rev-vdW-DF2": {"on_each_member's_sign": {"agree": 2, "disagree": 0}, "on_each_pair's_order": {"agree": 1, "disagree": 0}, "mean_difference": 25.0, "mean_absolute_difference_as_percent_of_the_mean_size": 3.7, "mean_absolute_difference_in_changes_between_members_as_percent_of_their_mean_size": 0.0}}}, {"quantity": "the width of the film's window of self-limited growth up to 400 °C, in K (25 for each temperature in it)", "methods_and_checks": ["Our own mean-field simulations of thermal ALD on one face of the film, every 25 °C from 50 to 650 °C, with rate constants from plane-wave DFT: rev-vdW-DF2's structures and vibrations, and each functional's single points. Doses are 10 Pa of the precursor for 2 s and 100 Pa of each co-reactant for 10 s. optB88-vdW is close kin to rev-vdW-DF2, and RPBE has no dispersion, which can give a molecule a false barrier to landing. The model has only the film's own surface and buries free carbon only where a quantity says so, so it can miss the decomposition that ends a real window. It assumes that by-products never return, so that an uphill cycle can run, that a dose of Si or B limits itself, and that just one layer of a compound film can react in a cycle, and mixes freely. It also assumes that H and a co-reactant's own species don't crowd the precursor's, though in DFT's layers they do. Many windows rest on that, so a note gives rev-vdW-DF2's value with shared crowding where it differs. Each cycle has its own list of steps, whose choice can change a carbon-bearing precursor's growth hundreds of times, and decide whether there is any. A full layer can jam, since a step's products need their whole size in it, which can give a false lack of growth. Growth can be very sensitive to those sizes: making one residue 7% smaller cut one cycle's a hundredfold, and giving fragments that differ only in H their own sizes, in place of one, moved some onsets by over 200 K, in several functionals alike. Growth counts as the film's where it's near its composition, the precursor doesn't go on depositing with its residues, and no one foreign solid stays favoured, with over one atom a nm² of its foreign elements on the face, through all the doses (in unlimited growth, the precursor's) of the last cycle, or of most of the last ones where they swing. One usually is after some dose, so a real film may be impure. Growth doesn't count as self-limited where a longer dose of the precursor, or of a co-reactant with Al or Zn, was found to raise the deposit steeply, to several layers. All four functionals put every checked deposition from a halide, a carbonyl or RuO4 too far uphill, by about half of its enthalpy's mean size, so a lack of growth, or etching, may be false even where they agree. This model missed our pass mark against published processes (70% of each outcome right, and temperatures within 50 K, better than guessing their median and 75% in order). So did an earlier version, whose cases guided its changes. It ran at its own doses, on flat faces, and is fitted to no case, but wasn't built blind to any. Growth counted, self-limited or not, at any temperature that the paper tried, unless one foreign solid stayed favoured. The figures are rev-vdW-DF2's. Its new cases are too few for a pass. Of 6 processes that grew the metal, it grew it in 3, but all of those are just old cases with one more dose. In 6 that grew an oxide or a nitride, it grew no metal, but nothing else either. For 7 precursors, its temperatures of decomposition were a mean 219 K from the published ones (42% of the absolute temperature; +162 K with its sign), or 120 K (23%; +40 K) if their carbon can become graphite, against 85 K for guessing their median. Many of the published ones are only upper bounds, and one is disputed. On the old cases, which are no test of the changes, it grew the metal in 19 of the 24 that did (RPBE in 4, and rev-vdW-DF2 in 2 if every adsorbate crowds every other), and wrongly in 3 of the 11 that didn't. It was off by 78 K (16%; +58 K) in 18 lowest reported temperatures of growth, against 47 K for guessing, and by 267 K (50%; +255 K) in 8 of decomposition, or 126 K (24%; +37 K) with graphite, against 86 K. Temperatures outside 50 to 650 °C count as those ends, and without graphite 9 of the 15 precursors didn't decompose below 650 °C. Most of the processes that grew the metal burn the ligands of Ru, Rh or Ir, and none confirms the model's growth from a chloride, or of a silicide or an aluminide. The model also missed our pass mark on published processes for Co, Cu, Ni, Pt, W and four nitrides, with no silicide or aluminide among them. They were listed beforehand, but the model was then changed after runs on closely related cycles, and a few weren't calculated. In rev-vdW-DF2 it grew the metal in 13 of 15 that did (7 if every adsorbate crowds every other, and 4 in RPBE), though two of those were only a Cu precursor's own decomposition. The count stayed at 13 until more of nitrogen's steps were added, which made it 14, but that came after these results had been seen, so the gain is no test. It grew the metal in just 2 of 12 more that had been set aside as poorer tests. It grew a conducting nitride in 2 of 10 that did, and only from 450 °C. Of 28 that gave an oxide, another nitride or nothing, it wrongly grew the conductor in 11 (4 with that crowding), and nothing in 14. With O₂ or O₃ as the only co-reactant, all 12 processes of Co, Cu, Ni and W really gave oxides, but it gave the metal in 7. It was off by a mean 122 K (23% of the absolute temperature; +89 K with its sign) in 11 lowest reported temperatures of growth, most of all on the nitrides, against 79 K for guessing their median. In 11 temperatures of decomposition, many only bounds and none on Cu or Ni, it was off by 264 K (51%; +264 K), or 135 K (26%; +84 K) with graphite, against 66 K. Those figures count as 650 °C the 2 that didn't grow below that, and the 7 that didn't decompose (1 with graphite)."], "members": [{"member": "Mo(110)", "note": "Up to 400 °C the film is etched as MoBr3 in only some functionals (375 to 400 °C in RPBE), so that may be their error. At 375 °C that gas's vapour pressure is about 1e-4 Pa in rev-vdW-DF2, 1e-6 Pa in r²SCAN+rVV10, 1e-5 Pa in optB88-vdW and 1e7 Pa in RPBE.", "rev-vdW-DF2": 0.0, "r²SCAN+rVV10": 0.0, "optB88-vdW": 0.0, "RPBE": 0.0}, {"member": "β-Mo₂N(001)", "note": "On a nitride the model has only some of the states through which a real cycle may run, and the metal has to lose its halogens and organic ligands before it joins the film. That can decide the outcome, so a lack of growth may be false. In rev-vdW-DF2 a deposit of another composition grows at 325 to 650 °C, which doesn't count as the film. At 325 °C the solids gain 1.0 N for each Mo. Any metal from the precursor by itself grows at this compound face's rates, though it would soon cover the face, so such growth may be false. MoBr3 leaves as fast as its vapour pressure in the model allows at 400 °C in r²SCAN+rVV10. That rate is an upper bound, and the pressure can be several powers of ten off, so any etching, onset or end of growth there is unsure. Growth counts as self-limited at 600 to 625 °C in r²SCAN+rVV10, though it's unlimited at a lower temperature. Only thresholds tell the two apart, so it may still rise in step with the dose. Near or below the simulated amounts of N*, DFT's layers rebuild the face or react, so their saturation is unsure, and a real face may go on reacting.", "rev-vdW-DF2": 0.0, "r²SCAN+rVV10": 0.0, "optB88-vdW": 0.0, "RPBE": 0.0}], "agreement": {"margin": 25.0, "all methods but RPBE": {"on_each_member's_sign": {"agree": 0, "disagree": 0, "too_close_to_tell": 2}, "on_each_pair's_order": {"agree": 0, "disagree": 0, "too_close_to_tell": 1}}, "all methods": {"on_each_member's_sign": {"agree": 0, "disagree": 0, "too_close_to_tell": 2}, "on_each_pair's_order": {"agree": 0, "disagree": 0, "too_close_to_tell": 1}}, "r²SCAN+rVV10 against rev-vdW-DF2": {"on_each_member's_sign": {"agree": 0, "disagree": 0, "too_close_to_tell": 2}, "on_each_pair's_order": {"agree": 0, "disagree": 0, "too_close_to_tell": 1}, "mean_difference": 0.0, "mean_absolute_difference_as_percent_of_the_mean_size": null, "mean_absolute_difference_in_changes_between_members_as_percent_of_their_mean_size": null}, "optB88-vdW against rev-vdW-DF2": {"on_each_member's_sign": {"agree": 0, "disagree": 0, "too_close_to_tell": 2}, "on_each_pair's_order": {"agree": 0, "disagree": 0, "too_close_to_tell": 1}, "mean_difference": 0.0, "mean_absolute_difference_as_percent_of_the_mean_size": null, "mean_absolute_difference_in_changes_between_members_as_percent_of_their_mean_size": null}, "RPBE against rev-vdW-DF2": {"on_each_member's_sign": {"agree": 0, "disagree": 0, "too_close_to_tell": 2}, "on_each_pair's_order": {"agree": 0, "disagree": 0, "too_close_to_tell": 1}, "mean_difference": 0.0, "mean_absolute_difference_as_percent_of_the_mean_size": null, "mean_absolute_difference_in_changes_between_members_as_percent_of_their_mean_size": null}}}]}